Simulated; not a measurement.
{"formula": "FrTl5Br6", "space_group": "C2/m", "property": "Bader charges", "method": {"name": "r²SCAN+rVV10, with Bader's analysis of the density", "program": "our DFT code", "known_error": "In our tests on over 100 crystals, our DFT code's and VASP's mean charges of an element differed by 0.01 e in the median, and by about 0.3 e at most, in perchlorates, where our DFT code's match a calculation with all the electrons."}, "notes": ["A Bader charge is not an oxidation state: in a salt it's usually smaller, and in an alloy it also counts how the atoms share the space.", "Our own script averages the atoms' charges, and gives any maximum of the density on a bond between two like atoms of a non-metal or metalloid to those atoms.", "The values leave out spin–orbit coupling.", "The remaining notes are on the crystal's structure and ground state.", "Nearly all the compounds of Fr from which the hull is built are copies of like elements' compounds, so a missing competing phase is likelier than usual.", "Without spin–orbit coupling, the gap in r²SCAN+rVV10 of a halide of Tl or Pb is typically about 10% too narrow.", "With spin–orbit coupling a gap in r²SCAN+rVV10 is usually too narrow, so it needn't be nearer the real one than the gap without."], "structure": {"cell": {"a": 8.307, "b": 14.021, "c": 8.245, "beta": 108.78}, "sites": [["Fr", "2a", 0, 0, 0], ["Tl", "2d", 0, 0.5, 0.5], ["Tl", "4g", 0, 0.3294, 0], ["Tl", "4h", 0, 0.1581, 0.5], ["Br", "4i", 0.2806, 0, 0.7582], ["Br", "8j", 0.2313, 0.3222, 0.7317]], "relaxed_in": "r²SCAN+rVV10", "starting_structure": "a guess, made by putting other elements into another crystal's structure, with its cell estimated from like compounds, by learned potentials and a fit to DFT's volumes"}, "values": {"mean_charges_e": {"Fr": 0.84, "Tl": 0.67, "Br": -0.7}, "mean_basin_volumes_Å3": {"Fr": 43.4, "Tl": 33.7, "Br": 40.3}}, "ground_state": {"method": "r²SCAN+rVV10", "program": "our DFT code", "energy_above_hull_meV_per_atom": 45, "magnetic_order": "none"}, "run_times": {"this_property": ["Our DFT code, r²SCAN+rVV10 single point with Bader charges (12 atoms, 100 k-points): 27 s on 16 vCPUs (Intel Xeon)."]}}